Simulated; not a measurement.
{"reaction": "Ru(MeCp)2 + Al(CH3)3 → Ru(MeCp)(CH3) + Al(MeCp)(CH3)2", "what": "Exchange of ligands in the gas: MeCp on Ru changes places with CH3 on the Al of Al(CH3)3.", "abbreviations": {"MeCp": "methylcyclopentadienyl, C6H7"}, "about": "One reaction of two uncharged molecules in the gas. The first is a precursor for atomic layer or chemical vapour deposition, a fragment of one or the product of its earlier exchanges, and the other a co-reactant, etchant, by-product or radical that it may meet. Such reactions run where doses overlap, and are only analogues of those on a surface. The reaction was listed by rule, so the same pair may react faster in another way, and its molecules may never have been made. Each is taken as a monomer, though some, such as BH3 and many of Al's, dimerise. Formulas show which atoms are joined, and no multiple bonds.", "method": {"program": "PySCF 2.15.1, in Gaussian basis sets with density fitting. Elements beyond Kr have scalar-relativistic core potentials, and lighter ones no relativity.", "search": "The learned potential OrbMol-v2 searched each molecule's shapes, conformers and spins. It sought the path from random guesses with the bonds half made, and by drawing the free molecules together, and followed each saddle down on both sides. Isomers of one complex are taken to interconvert freely.", "structures": "The lowest few forms of each molecule and the lowest path's saddles were relaxed in ωB97X-D3(BJ), in def2-TZVP with def2-SVP on C and H. So were that path's intermediates, and the reactants' complex and the deepest one where the potential binds them by over 34 kJ/mol, in one whole spin. That functional also gave the harmonic vibrations (by finite differences), the dipoles, the Mayer bond orders and the Hirshfeld charges, whose free atoms are spherical, spin-restricted Hartree–Fock ones.", "energies": "Single points on those structures in def2-TZVPD, with no counterpoise correction. ωB97M-V is the main method, and each molecule has the spin that is lowest in it. Open shells are unrestricted, and so is a singlet saddle, pair's complex or molecule with a partly filled d shell, where ωB97X-D3(BJ) finds that lower. Those states were tested for stability only in that functional, from which the others start. The d⁰ molecules of Cr, Ru and Os were tested too, unless a doubt says otherwise, but are taken as open shells only where all four functionals prefer that by 8 kJ/mol or more, since exact exchange favours it. Other singlet molecules are restricted and untested. r²SCAN has no exact exchange, and usually puts barriers too low. Spin–orbit coupling is left out, but for the levels of free O, OH and halogen atoms, which are from separate first-order PBE0 runs in our DFT code.", "thermal_terms": "Ideal gases at 1 bar, of rigid rotors with unscaled harmonic vibrations, each in one conformer. The entropy of modes under about 100 cm⁻¹ is damped by Grimme's formula. All the methods share these terms.", "rates": "Transition-state theory from the free reactants over each saddle, with Eckart's tunnelling. That is in series with their meeting, as hard spheres 5 Å across, and with the products' parting, by detailed balance with such a meeting (or for a single product, with its falling apart at kT/h). They're forward rates, in the limit of high pressure, with any complex in a steady state. An error of 10 kJ/mol changes one eightfold at 300 °C. The shared entropies' error can be tenfold too, and isn't in the spread."}, "known_errors": ["Against measurements on small molecules, ωB97M-V missed three of our five marks. Its reaction enthalpies are off by 7 kJ/mol on average (8%) in 27 cases with no transition metal, which passed, and by 20 (24%) in 14 with one, which missed. Its 16 rates of abstraction are off threefold on average, which passed. Its 12 other rates are off twentyfold, and their changes between like cases by 106%, which missed. The worst are its only two of transition metals: Ti(NMe2)4 with NH3 is ten million times too slow, for no known reason, and Fe(CO)4 with H2, which changes spin, 20,000 times too fast. Its 20 activation energies are off by 7 kJ/mol (42%), which missed. In that order CCSD(T), which lacks that Ti case, is off by 6%, 16%, elevenfold, eightfold and 21%. Four more cases have no calculated rate. Nearly all the rates are of silanes and germanes, and none is of Mo, W, Ru, Rh or Ir, nor of an exchange between centres, a silylation, an addition to an oxo or a transfer of O.", "In 47 random cases with a rate, most of them small, a separate search from other random starts gave one over ten times higher in 1 (2%), by 300,000 times, and over ten times lower in 2.", "DFT refines only the potential's lowest saddle for a stage, unless that fails. "], "molecules": {"Ru(MeCp)2": {"spin": "singlet", "reacting_bonds": ["Ru–C 2.16 Å, order 0.49; summed over that group's 5 donor atoms, 2.42"], "charges_e": ["Ru +0.30"], "dipole_D": 0.61, "symmetry_number": 2}, "Al(CH3)3": {"spin": "singlet", "reacting_bonds": ["Al–C 1.96 Å, order 1.05"], "dipole_D": 0.01, "symmetry_number": 6}, "Ru(MeCp)(CH3)": {"spin": "singlet", "reacting_bonds": ["Ru–C 2.05 Å, order 0.94"], "charges_e": ["Ru +0.36"], "dipole_D": 1.32, "symmetry_number": 1}, "Al(MeCp)(CH3)2": {"spin": "singlet", "reacting_bonds": ["Al–C 2.25 Å, order 0.43; summed over that group's 5 donor atoms, 1.84"], "charges_e": ["Al +0.49"], "dipole_D": 1.22, "symmetry_number": 1}}, "reaction_enthalpy_at_298_K_kJ_mol": {"ωB97M-V": 300.5, "PW6B95-D3(BJ)": 294.0, "PBE0-D3(BJ)": 297.0, "r²SCAN-D4": 291.4, "range": "9.1 kJ/mol, 3% of their mean size", "signs": "agree"}, "of_which_zero_point_kJ_mol": -4.8, "reaction_entropy_at_298_K_J_mol_K": 46.9, "ωB97M-V_reaction_free_energy_at_1_bar_kJ_mol": {"100 °C": 283.0, "200 °C": 278.3, "300 °C": 273.5, "400 °C": 268.7}, "paths": [{"whole_spin": "singlet", "tries": 80, "path": "The lowest found. A lower one may exist.", "stages": [{"imaginary_mode_cm-1": "135i", "enthalpy_over_the_free_reactants_at_298_K_kJ_mol": {"ωB97M-V": 135.6, "PW6B95-D3(BJ)": 127.0, "PBE0-D3(BJ)": 131.8, "r²SCAN-D4": 125.7, "range": "9.9 kJ/mol, 8% of their mean size", "signs": "agree"}, "of_which_zero_point_kJ_mol": 3.3, "entropy_at_298_K_J_mol_K": -188.9, "parting": ["Ru–C 2.15 Å, order 0.47; summed over that group's 5 donor atoms, 1.48", "Al–C 2.00 Å, order 0.89"], "forming": ["Ru–C 2.64 Å, order 0.22", "Al–C 2.31 Å, order 0.33; summed over that group's 5 donor atoms, 0.46"], "charge_on_the_first_reactants_atoms_e": 0.27, "structure_Å": "Ru 0.00 0.00 0.00; C 1.08 -0.75 -2.95; H 1.99 -1.22 -2.55; H 0.33 -1.54 -3.11; H 1.33 -0.32 -3.93; C 0.56 0.30 -2.02; C -0.82 0.70 -1.88; H -1.66 0.26 -2.41; C -0.87 1.76 -0.92; H -1.77 2.25 -0.55; C 0.45 2.04 -0.47; H 0.73 2.79 0.27; C 1.34 1.14 -1.15; H 2.42 1.11 -1.04; C -1.33 -3.35 1.96; H -0.91 -4.37 1.99; H -2.09 -3.33 1.17; H -1.82 -3.16 2.93; C -0.25 -2.35 1.69; C 0.49 -2.26 0.46; H 0.41 -2.97 -0.36; C 1.56 -1.33 0.64; H 2.44 -1.21 0.01; C 1.28 -0.62 1.84; H 1.92 0.13 2.30; C 0.22 -1.34 2.55; H 0.03 -1.29 3.62; Al -1.48 0.21 2.53; C -2.52 -0.44 4.08; H -1.96 -0.34 5.03; H -3.42 0.18 4.19; H -2.86 -1.49 4.02; C -0.77 2.03 2.84; H -1.13 2.73 2.06; H 0.33 2.08 2.82; H -1.11 2.43 3.81; C -2.47 -0.30 0.87; H -2.12 -0.74 -0.09; H -3.10 -1.10 1.31; H -3.14 0.54 0.60"}, {"no_saddle_in_DFT": "On the potential the free products can fall together into an intermediate with both the old and the new bonds with no barrier. ωB97X-D3(BJ) single points at 22 places on that approach, from +9 to -220 kJ/mol over those molecules in their lowest spins, rise by 7 kJ/mol, so there may be a barrier of up to about that, but a search from their top found no saddle of this reaction."}], "lowest_complexes_found": [{"what": "the reactants' complex", "enthalpy_over_the_free_reactants_at_298_K_kJ_mol": {"ωB97M-V": -28.1, "PW6B95-D3(BJ)": -33.4, "PBE0-D3(BJ)": -25.1, "r²SCAN-D4": -22.7, "range": "10.7 kJ/mol, 39% of their mean size", "signs": "agree"}, "entropy_at_298_K_J_mol_K": -180.7, "parting": ["Ru–C 2.15 Å, order 0.50; summed over that group's 5 donor atoms, 2.47", "Al–C 1.98 Å, order 1.06"], "forming": ["Ru–C 3.90 Å, order 0.00", "Al–C 2.95 Å, order 0.05"], "charge_on_the_first_reactants_atoms_e": 0.27}]}], "rates": {"°C": [100, 200, 300, 400], "log10_rate_constant_cm3_per_molecule_and_s": {"ωB97M-V": [-49.2, -40.3, -34.4, -30.3], "PW6B95-D3(BJ)": [-48.3, -39.6, -33.9, -29.8], "PBE0-D3(BJ)": [-48.7, -39.9, -34.1, -30.1], "r²SCAN-D4": [-48.0, -39.3, -33.6, -29.6], "range": [1.2, 1.0, 0.8, 0.7]}, "ωB97M-V_log10_chance_per_collision": [-39.7, -30.8, -25.0, -20.9], "ωB97M-V_limited_at_300_°C_by": "the products' parting, so this is only a ceiling, and the need to line up can make the real rate far lower", "ωB97M-V_tunnelling_factor_at_the_highest_saddle": [1.0, 1.0, 1.0, 1.0]}, "doubts": ["Some of these results are doubtful; see the notes after them."], "notes_on_the_results": {"doubts": ["A stage of the singlet path has no saddle in DFT, and its rate takes that stage to be no bottleneck."]}, "run_times": ["search over shapes, conformers and spins, with the learned potential OrbMol-v2 (27 atoms): 186 s on 16 vCPUs (AMD EPYC).", "ωB97X-D3(BJ) relaxations and vibrations, and single points in four functionals, in PySCF, 2 runs (22 to 27 atoms): 1,287 to 5,240 s each on 8 vCPUs (AMD EPYC, Intel Xeon).", "search over shapes, conformers and spins, with the learned potential OrbMol-v2, 3 runs (13 to 22 atoms): 26 to 129 s each on 4 vCPUs (AMD EPYC).", "ωB97X-D3(BJ) relaxations and vibrations, and single points in four functionals, in PySCF (13 atoms): 320 s on 4 vCPUs (AMD EPYC).", "ωB97X-D3(BJ) relaxations and vibrations, and single points in four functionals, in PySCF (18 atoms): 3,576 s on 16 vCPUs (AMD EPYC).", "search for a reaction's path, with the learned potential OrbMol-v2 (40 atoms): 2,964 s on 16 vCPUs (AMD EPYC).", "ωB97X-D3(BJ) saddle search and vibrations, and single points in four functionals, in PySCF (40 atoms): 10,520 s on 16 vCPUs (AMD EPYC).", "ωB97X-D3(BJ) single points along a path, and a saddle search from its top, in PySCF (40 atoms): 23,073 s on 16 vCPUs (AMD EPYC).", "ωB97X-D3(BJ) relaxation of a complex, its vibrations, and single points in four functionals, in PySCF, 2 runs (40 atoms): 12,192 to 15,293 s each on 16 vCPUs (AMD EPYC, Intel Xeon)."]}